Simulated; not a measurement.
{"material": "P6₃/mmc Mg₃BN₃(10-10) on Fm-3m ZrO₂(110)", "family": "junctions of semiconductors and insulators", "design": {"substrate": "ZrO2 Fm-3m", "film": "Mg3BN3", "fit": 1}, "method": "One abrupt interface between two stoichiometric slabs in vacuum, at 0 K, with the film strained to the substrate. Indices are on the axes of each space group's standard setting. Each crystal was relaxed beforehand in r²SCAN+rVV10 in VASP. The learned potential PET-MAD ranked its faces and endings, and with D3 chose the arrangement, and but for magnetic metals and some other magnets set the film's thinning and inner displacements and each slab's far face, which DFT holds as they are. r²SCAN+rVV10 in our DFT code (PAW, 480 eV, dipole correction) relaxed up to 6 Å on each side of the interface, and the same atoms of each slab alone, for up to three pairs of endings. The values are those of the pair with the highest work of separation less the cost of its two cuts, which is the potential's less what the bare slabs gain in DFT. Band edges are those of the unstrained bulk crystals in HSE06, plus any spin–orbit shift from r²SCAN in VASP, lined up by the atoms' potentials in each slab's middle, and followed to the interface along any field there.", "check_against_measurements": {"summary": "The valence offsets were compared with published measurements on 103 pairs, whatever face was measured, and the conduction offsets on 40, many of them derived from measured gaps. They were 0.91 and 0.93 eV off (root mean square). Half of the valence offsets were within 0.38 eV, but 19 missed by over 1 eV, and the worst by 3.9 eV. Sorted afterwards, those with a face that is said to be made neutral by a partly filled plane, or with a warning of a field, did no better than predicting no change, and those with a gap of over 6 eV were about 1.2 eV off. The work and the dipole are unchecked. About a fifth of the library was added after this comparison: most of its magnets, ordered alloys and semimetals, every crystal of over 24 atoms, and those with Pr, Nd or a noble gas.", "properties": {"valence offset": {"bar": "missed, with a mean error in a change of 0.92 eV, against a bar of 0.35 and 1.76 for predicting no change", "least_change_taken_as_resolved": "0.95 eV"}, "conduction offset": {"bar": "missed, with a mean error in a change of 0.70 eV, against a bar of 0.35 and 1.42 for predicting no change", "least_change_taken_as_resolved": "0.95 eV"}}}, "known_limit": "Our DFT code often warns that a k-mesh, which is shifted off Γ, lacks the crystal's symmetry. For 107 bulk crystals with that warning, the HSE06 gaps were within 0.1 eV of VASP's. Its effect on the slabs is untested.", "warnings": ["Nothing tests how far the two crystals would react in time, or whether this interface could be grown. Other faces, endings or oxygen contents can give very different values."], "substrate": {"formula": "ZrO2", "space_group": "Fm-3m", "lattice_lengths_A": [5.081, 5.081, 5.081], "face": "(110)", "cells_in_the_ending": 1, "outer_planes_before_relaxing": "ZrO₂, ZrO₂ at 1.8 Å", "on_the_relaxed_bare_face": "each element's outermost atom lies at a depth of 0.0 Å for O and 0.3 Å for Zr", "hse06_gap_eV": 5.0, "r2scan_rvv10_gap_without_spin_orbit_coupling_eV": 3.89, "spin_orbit_coupling_included": true, "bare_ionisation_energy_eV": 6.52, "bare_electron_affinity_eV": 1.53}, "film": {"formula": "Mg3BN3", "space_group": "P6_3/mmc", "lattice_lengths_A": [3.521, 3.521, 15.99], "face": "(10-10)", "cells_in_the_ending": 1, "outer_planes_before_relaxing": "Mg₂N, Mg₂B₂N₄ at 1.0 Å, Mg₂N at 2.0 Å", "on_the_relaxed_bare_face": "each element's outermost atom lies at a depth of 0.0 Å for N, 0.0 Å for Mg and 0.9 Å for B", "note": "The lattice lengths are the unstrained crystal's, and the bare levels the strained film's.", "hse06_gap_eV": 2.58, "r2scan_rvv10_gap_without_spin_orbit_coupling_eV": 1.81, "spin_orbit_coupling_included": false, "bare_ionisation_energy_eV": 4.68, "bare_electron_affinity_eV": 2.1}, "fit": "1 cell of Mg₃BN₃(10-10) on 3 of ZrO₂(110), with [1-210] along [1-10], in 54.8 Å² and 183 atoms; the film is strained by +2.0% and −4.7% in the plane and +0.9% along its normal", "values": {"valence_offset_eV": 1.51, "conduction_offset_eV": -0.91, "work_of_separation_J_per_m2": 1.99, "shortest_distance_across_A": 1.99, "interface_dipole_eV": -0.34, "alignment": "straddling (type I), with the lower conduction edge in Mg₃BN₃ and the higher valence edge in Mg₃BN₃"}, "standard_errors": {}, "definitions": {"valence_offset_eV": "The film's valence edge less the substrate's.", "conduction_offset_eV": "The film's conduction edge less the substrate's.", "work_of_separation_J_per_m2": "The energy to part the interface into two relaxed slabs, with the film still strained.", "shortest_distance_across_A": "The shortest distance between an atom of the substrate and one of the film.", "interface_dipole_eV": "How far joining raises the film's levels against the substrate's, from where a common vacuum level puts them."}, "search": ["the learned potential PET-MAD, with D3's dispersion, relaxed 32 placings, and has a work of separation of 2.09 J/m² for this one", "ZrO₂ ends, before relaxing and in one cell of its face, in ZrO₂, ZrO₂ at 1.8 Å", "Mg₃BN₃ ends, before relaxing and in one cell of its face, in Mg₂N, Mg₂B₂N₄ at 1.0 Å, Mg₂N at 2.0 Å"], "other_endings": [], "bonding": "shortest distance across 1.99 Å (Mg–O, the film's atom first); contacts within 1.17 times their covalent radii and 0.7 Å of both atoms' shortest: Mg–O 7.3 per nm² at 1.99–2.09 Å, N–Zr 5.5 per nm² at 2.06–2.45 Å, B–Zr 3.7 per nm² at 2.89–2.92 Å", "structure": {"cell_A": [[3.593, 0.0, 0.0], [0.0, 15.242, 0.0], [0.0, 0.0, 50.4]], "symbols": "Zr O O Zr O O Zr O O Zr O O Zr O O Zr O O Zr O O Zr O O Zr O O Zr O O Zr O O Zr O O Zr O O Zr O O Zr O O Zr O O Zr O O Zr O O Zr O O Zr O O Zr O O Zr O O Zr O O Zr O O Zr O O Zr O O Zr O O Zr O O Zr O O Zr O O Zr O O Zr O O Zr O O Mg Mg N Mg Mg B B N N N N Mg Mg N Mg Mg N Mg Mg B B N N N N Mg Mg N Mg Mg N Mg Mg B B N N N N Mg Mg N Mg Mg N Mg Mg B B N N N N Mg Mg N Mg Mg N Mg Mg B B N N N N Mg Mg N Mg Mg N Mg Mg B B N N N N Mg Mg N", "substrate_atoms": 99, "positions_from_the_learned_potential_A": [[0.0, 15.24, 7.02], [1.8, 1.23, 6.76], [1.8, 3.86, 6.76], [1.8, 2.54, 8.41], [0.0, 3.8, 8.6], [0.0, 1.27, 8.6], [3.59, 0.0, 10.46], [1.8, 1.27, 10.39], [1.8, 3.82, 10.39], [1.8, 2.54, 12.18], [0.0, 3.81, 12.18], [0.0, 1.27, 12.18], [0.0, 0.0, 13.98], [1.8, 1.27, 13.98], [1.8, 3.81, 13.98], [1.8, 2.54, 15.77], [0.0, 3.81, 15.77], [0.0, 1.27, 15.77], [0.0, 0.0, 17.57], [1.8, 1.27, 17.57], [1.8, 3.81, 17.57], [1.8, 2.54, 19.36], [0.0, 3.81, 19.36], [0.0, 1.27, 19.36], [0.01, 0.05, 21.13], [1.82, 1.42, 21.19], [1.82, 3.96, 21.17], [1.84, 2.51, 23.12], [0.04, 3.67, 23.02], [0.06, 1.17, 22.99], [0.08, 15.24, 24.7], [1.88, 1.29, 24.81], [1.85, 3.93, 24.81], [0.0, 5.08, 7.02], [1.8, 6.31, 6.76], [1.8, 8.94, 6.76], [1.8, 7.62, 8.41], [0.0, 8.88, 8.6], [0.0, 6.35, 8.6], [3.59, 5.08, 10.46], [1.8, 6.35, 10.39], [1.8, 8.9, 10.39], [1.8, 7.62, 12.18], [0.0, 8.89, 12.18], [0.0, 6.35, 12.18], [0.0, 5.08, 13.98], [1.8, 6.35, 13.98], [1.8, 8.89, 13.98], [1.8, 7.62, 15.77], [0.0, 8.89, 15.77], [0.0, 6.35, 15.77], [0.0, 5.08, 17.57], [1.8, 6.35, 17.57], [1.8, 8.89, 17.57], [1.8, 7.62, 19.36], [0.0, 8.89, 19.36], [0.0, 6.35, 19.36], [0.02, 5.09, 21.12], [1.82, 6.49, 21.17], [1.76, 9.04, 21.13], [1.77, 7.6, 23.02], [3.52, 8.74, 22.87], [0.07, 6.2, 23.0], [0.01, 5.03, 24.68], [2.03, 6.49, 24.94], [1.61, 8.95, 24.61], [0.0, 10.16, 7.02], [1.8, 11.39, 6.76], [1.8, 14.02, 6.76], [1.8, 12.7, 8.41], [0.0, 13.96, 8.6], [0.0, 11.43, 8.6], [3.59, 10.16, 10.46], [1.8, 11.43, 10.39], [1.8, 13.98, 10.39], [1.8, 12.7, 12.18], [0.0, 13.97, 12.18], [0.0, 11.43, 12.18], [0.0, 10.16, 13.98], [1.8, 11.43, 13.98], [1.8, 13.97, 13.98], [1.8, 12.7, 15.77], [0.0, 13.97, 15.77], [0.0, 11.43, 15.77], [0.0, 10.16, 17.57], [1.8, 11.43, 17.57], [1.8, 13.97, 17.57], [1.8, 12.7, 19.36], [0.0, 13.97, 19.36], [0.0, 11.43, 19.36], [3.57, 10.16, 21.1], [1.74, 11.59, 21.14], [1.81, 14.13, 21.18], [1.78, 12.69, 22.94], [0.03, 13.91, 23.06], [3.49, 11.38, 22.85], [3.45, 10.16, 24.56], [1.59, 11.54, 24.62], [1.97, 14.02, 25.05], [0.5, 4.5, 43.64], [0.5, 0.64, 43.64], [0.5, 2.57, 43.63], [2.3, 10.19, 42.47], [2.3, 2.57, 42.72], [2.3, 6.56, 42.79], [2.3, 13.82, 42.78], [2.3, 7.87, 42.63], [2.3, 5.21, 42.84], [2.3, 15.18, 42.83], [2.3, 12.52, 42.63], [0.5, 8.22, 41.66], [0.5, 12.17, 41.66], [0.5, 10.19, 41.64], [2.3, 4.56, 40.71], [2.3, 0.59, 40.71], [2.3, 2.57, 40.67], [0.5, 10.19, 39.59], [0.5, 2.57, 39.65], [0.5, 6.38, 39.62], [0.5, 14.01, 39.63], [0.5, 7.71, 39.59], [0.5, 5.05, 39.67], [0.51, 0.1, 39.66], [0.5, 12.68, 39.59], [2.3, 8.24, 38.61], [2.3, 12.15, 38.62], [2.3, 10.2, 38.62], [0.5, 4.53, 37.57], [0.5, 0.62, 37.57], [0.5, 2.57, 37.57], [2.3, 10.2, 36.55], [2.3, 2.58, 36.56], [2.3, 6.39, 36.56], [2.3, 14.01, 36.56], [2.3, 7.72, 36.55], [2.3, 5.06, 36.56], [2.3, 0.09, 36.55], [2.3, 12.68, 36.56], [0.5, 8.24, 35.54], [0.5, 12.15, 35.54], [0.5, 10.2, 35.54], [2.3, 4.53, 34.5], [2.3, 0.62, 34.49], [2.3, 2.57, 34.5], [0.5, 10.2, 33.48], [0.5, 2.58, 33.48], [0.5, 6.39, 33.48], [0.5, 14.01, 33.48], [0.5, 7.72, 33.48], [0.5, 5.06, 33.48], [0.5, 0.09, 33.48], [0.5, 12.68, 33.48], [2.3, 8.24, 32.46], [2.3, 12.15, 32.47], [2.3, 10.2, 32.46], [0.43, 4.54, 31.38], [0.43, 0.63, 31.39], [0.42, 2.58, 31.38], [2.4, 10.19, 30.45], [2.22, 2.58, 30.33], [2.28, 6.36, 30.36], [2.28, 14.05, 30.38], [2.36, 7.68, 30.44], [2.21, 5.03, 30.29], [2.21, 0.14, 30.31], [2.36, 12.73, 30.47], [0.54, 8.22, 29.43], [0.54, 12.19, 29.47], [0.62, 10.2, 29.51], [2.11, 4.54, 28.18], [2.12, 0.6, 28.22], [2.14, 2.57, 28.22], [0.95, 10.25, 27.54], [0.35, 2.53, 27.29], [0.43, 6.28, 27.29], [0.45, 14.11, 27.34], [0.57, 7.59, 27.46], [0.27, 4.96, 27.11], [0.28, 0.18, 27.16], [0.59, 12.79, 27.49], [2.27, 8.05, 26.29], [2.29, 12.38, 26.28], [2.83, 10.21, 26.54]], "relaxed_positions_A": [[0.0, 15.24, 7.02], [1.8, 1.23, 6.76], [1.8, 3.86, 6.76], [1.8, 2.54, 8.41], [0.0, 3.8, 8.6], [0.0, 1.27, 8.6], [3.59, 0.0, 10.46], [1.8, 1.27, 10.39], [1.8, 3.82, 10.39], [1.8, 2.54, 12.18], [0.0, 3.81, 12.18], [0.0, 1.27, 12.18], [0.0, 0.0, 13.98], [1.8, 1.27, 13.98], [1.8, 3.81, 13.98], [1.8, 2.54, 15.77], [0.0, 3.81, 15.77], [0.0, 1.27, 15.77], [0.0, 0.0, 17.57], [1.8, 1.27, 17.57], [1.8, 3.81, 17.57], [1.8, 2.54, 19.36], [0.0, 3.81, 19.36], [0.0, 1.27, 19.36], [0.02, 0.06, 21.15], [1.82, 1.44, 21.2], [1.82, 3.97, 21.17], [1.84, 2.51, 23.14], [0.04, 3.67, 23.02], [0.06, 1.16, 23.01], [0.07, 15.23, 24.72], [1.89, 1.3, 24.84], [1.85, 3.92, 24.82], [0.0, 5.08, 7.02], [1.8, 6.31, 6.76], [1.8, 8.94, 6.76], [1.8, 7.62, 8.41], [0.0, 8.88, 8.6], [0.0, 6.35, 8.6], [3.59, 5.08, 10.46], [1.8, 6.35, 10.39], [1.8, 8.9, 10.39], [1.8, 7.62, 12.18], [0.0, 8.89, 12.18], [0.0, 6.35, 12.18], [0.0, 5.08, 13.98], [1.8, 6.35, 13.98], [1.8, 8.89, 13.98], [1.8, 7.62, 15.77], [0.0, 8.89, 15.77], [0.0, 6.35, 15.77], [0.0, 5.08, 17.57], [1.8, 6.35, 17.57], [1.8, 8.89, 17.57], [1.8, 7.62, 19.36], [0.0, 8.89, 19.36], [0.0, 6.35, 19.36], [0.02, 5.09, 21.14], [1.83, 6.5, 21.17], [1.76, 9.06, 21.12], [1.77, 7.59, 23.03], [3.52, 8.73, 22.86], [0.08, 6.19, 23.01], [-0.0, 5.02, 24.7], [2.05, 6.49, 24.96], [1.62, 8.94, 24.62], [0.0, 10.16, 7.02], [1.8, 11.39, 6.76], [1.8, 14.02, 6.76], [1.8, 12.7, 8.41], [0.0, 13.96, 8.6], [0.0, 11.43, 8.6], [3.59, 10.16, 10.46], [1.8, 11.43, 10.39], [1.8, 13.98, 10.39], [1.8, 12.7, 12.18], [0.0, 13.97, 12.18], [0.0, 11.43, 12.18], [0.0, 10.16, 13.98], [1.8, 11.43, 13.98], [1.8, 13.97, 13.98], [1.8, 12.7, 15.77], [0.0, 13.97, 15.77], [0.0, 11.43, 15.77], [0.0, 10.16, 17.57], [1.8, 11.43, 17.57], [1.8, 13.97, 17.57], [1.8, 12.7, 19.36], [0.0, 13.97, 19.36], [0.0, 11.43, 19.36], [3.56, 10.16, 21.11], [1.74, 11.6, 21.14], [1.82, 14.14, 21.19], [1.79, 12.69, 22.95], [0.03, 13.91, 23.06], [3.49, 11.37, 22.85], [3.46, 10.16, 24.57], [1.58, 11.54, 24.63], [1.98, 14.01, 25.06], [0.5, 4.5, 43.67], [0.5, 0.64, 43.67], [0.5, 2.57, 43.66], [2.3, 10.19, 42.5], [2.29, 2.57, 42.75], [2.3, 6.56, 42.82], [2.3, 13.82, 42.81], [2.3, 7.87, 42.66], [2.3, 5.21, 42.87], [2.29, 15.18, 42.86], [2.3, 12.52, 42.66], [0.5, 8.22, 41.69], [0.5, 12.17, 41.69], [0.5, 10.19, 41.67], [2.3, 4.55, 40.74], [2.29, 0.59, 40.74], [2.3, 2.57, 40.7], [0.5, 10.19, 39.62], [0.5, 2.57, 39.67], [0.5, 6.38, 39.65], [0.5, 14.01, 39.65], [0.5, 7.71, 39.61], [0.5, 5.05, 39.69], [0.5, 0.1, 39.69], [0.5, 12.68, 39.62], [2.3, 8.24, 38.64], [2.29, 12.15, 38.65], [2.3, 10.19, 38.64], [0.5, 4.53, 37.6], [0.5, 0.62, 37.6], [0.5, 2.57, 37.6], [2.29, 10.19, 36.58], [2.3, 2.57, 36.59], [2.3, 6.38, 36.59], [2.3, 14.01, 36.58], [2.3, 7.71, 36.58], [2.29, 5.06, 36.59], [2.3, 0.09, 36.58], [2.29, 12.68, 36.59], [0.5, 8.24, 35.56], [0.5, 12.15, 35.57], [0.5, 10.19, 35.57], [2.3, 4.53, 34.52], [2.29, 0.62, 34.52], [2.3, 2.57, 34.52], [0.5, 10.19, 33.5], [0.5, 2.57, 33.51], [0.5, 6.38, 33.51], [0.5, 14.01, 33.51], [0.5, 7.71, 33.5], [0.5, 5.06, 33.51], [0.5, 0.09, 33.5], [0.5, 12.68, 33.51], [2.3, 8.24, 32.49], [2.29, 12.15, 32.49], [2.3, 10.19, 32.49], [0.42, 4.54, 31.4], [0.43, 0.62, 31.41], [0.42, 2.58, 31.4], [2.39, 10.18, 30.47], [2.22, 2.58, 30.34], [2.28, 6.36, 30.38], [2.28, 14.05, 30.41], [2.35, 7.69, 30.47], [2.2, 5.03, 30.3], [2.21, 0.13, 30.33], [2.35, 12.72, 30.49], [0.54, 8.21, 29.46], [0.54, 12.19, 29.51], [0.61, 10.2, 29.52], [2.11, 4.54, 28.2], [2.12, 0.59, 28.23], [2.14, 2.57, 28.24], [0.93, 10.27, 27.56], [0.35, 2.53, 27.3], [0.43, 6.28, 27.3], [0.45, 14.09, 27.35], [0.56, 7.59, 27.48], [0.27, 4.96, 27.1], [0.28, 0.17, 27.16], [0.59, 12.78, 27.51], [2.27, 8.06, 26.32], [2.3, 12.36, 26.3], [2.82, 10.21, 26.53]], "largest_force_eV_per_A": 0.016}, "run_times": ["structure search with the learned potential PET-MAD and D3 (183 atoms): 485 s on 16 vCPUs (Intel Xeon).", "r²SCAN+rVV10 potentials and edges of a bulk crystal in our DFT code, 2 runs (3 to 14 atoms): 3 to 5 s each on 16 vCPUs (AMD EPYC).", "HSE06 band edges of a bulk crystal in our DFT code, 2 runs (3 to 14 atoms): 7 s each on 16 vCPUs (AMD EPYC, Intel Xeon).", "r²SCAN+rVV10 relaxation of a slab in our DFT code, 3 runs (84 to 183 atoms): 85 to 676 s each on 16 vCPUs (Intel Xeon).", "r²SCAN+rVV10 single point of a slab in our DFT code, 3 runs (84 to 183 atoms): 43 to 186 s each on 16 vCPUs (Intel Xeon)."]}